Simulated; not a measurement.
{"formula": "CaLa3Ni14", "space_group": "R3m", "property": "Bader charges", "method": {"name": "r²SCAN, with Bader's analysis of the density", "program": "our DFT code", "known_error": "In our tests on over 100 crystals, our DFT code's and VASP's mean charges of an element differed by 0.01 e in the median, and by about 0.3 e at most, in perchlorates, where our DFT code's match a calculation with all the electrons."}, "notes": ["Sites are numbered by element in the order of the structure's list, and are given only where an element's atoms differ by 0.05 e or more.", "A Bader charge is not an oxidation state: in a salt it's usually smaller, and in an alloy it also counts how the atoms share the space.", "Our own script averages the atoms' charges, and gives any maximum of the density on a bond between two like atoms of a non-metal or metalloid to those atoms.", "Electrons between the atoms, as in an electride, count as an atom's unless the density has a maximum there."], "caution": "The crystal's structure or ground state is in some doubt; see the notes after the results.", "values": {"mean_charges_e": {"Ca": 1.25, "La": 1.34, "Ni": -0.38}, "charges_of_unlike_sites_e": {"La1": 1.42, "La2": 1.42, "La3": 1.18, "Ni1": -0.29, "Ni2": -0.27, "Ni3": -0.57, "Ni4": -0.27, "Ni5": -0.28, "Ni6": -0.44, "Ni7": -0.31, "Ni8": -0.45}, "mean_basin_volumes_Å3": {"Ca": 12.1, "La": 19.4, "Ni": 13.6}}, "structure": {"cell": {"a": 4.987, "c": 36.322}, "sites": [["Ca", "3a", 0, 0, -0.0002], ["La", "3a", 0, 0, 0.0946], ["La", "3a", 0, 0, 0.1984], ["La", "3a", 0, 0, 0.2955], ["Ni", "3a", 0, 0, 0.4257], ["Ni", "3a", 0, 0, 0.5351], ["Ni", "3a", 0, 0, 0.6481], ["Ni", "3a", 0, 0, 0.7599], ["Ni", "3a", 0, 0, 0.8689], ["Ni", "9b", 0.1663, 0.8337, 0.5896], ["Ni", "9b", 0.1666, 0.8334, 0.4806], ["Ni", "9b", 0.1675, 0.8325, 0.372]], "relaxed_in": "r²SCAN", "starting_structure": "a guess, made by putting other elements into another crystal's structure, and relaxing or resizing it with learned potentials"}, "ground_state": {"method": "r²SCAN", "program": "our DFT code", "energy_above_hull_meV_per_atom": 1, "magnetic_order": "ferromagnetic", "kind_of_order_is_decided_in_this_method": false}, "notes_on_the_results": {"notes": ["The remaining notes are on the crystal's structure and ground state.", "The magnetic order is undecided, since the lowest states are too close to rank with confidence. DFT often gives a metal weak moments that the real one lacks, so this one's may not be real."]}, "run_times": {"this_property": ["Our DFT code, r²SCAN single point with Bader charges (18 atoms, 400 k-points, spin-polarised): 3.5 min on 16 vCPUs (Intel Xeon)."]}}